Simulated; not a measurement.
{"formula": "Zr5GaSi3", "space_group": "P6_3/mcm", "property": "orbital make-up of the electronic states", "method": {"name": "r²SCAN, with Löwdin's projections of the states", "program": "our DFT code", "known_error": "In our tests on 61 crystals, our DFT code and VASP agreed within 0.05 eV on a centre and 1 point on a share nine times in ten, but another choice of orbitals often changes a share by 10 to 60% of itself, and typically moves a centre by 0.1 eV, or by 0.3 for an early metal's d and 0.7 for a metal's p."}, "notes": ["Our DFT code projects the states on free atoms' orbitals, made orthogonal by Löwdin's method, and our own script averages over energy, so counts and shares are approximate.", "A shell's centre is the mean energy of the middle 80% of its filled states, over all its element's atoms, and its marks are the means around their 10% and 90% points. Its count includes its share of the bonds, so a formally empty shell has one too.", "Energies are from the Fermi level, and states are counted down to −17 eV. A shell may have gaps between its marks, so its centre is a mean and needn't be a level. Weight in a distant band can pull a mark far out, and the centre too.", "Densities of states are of both spins, and are converged to about 5%, except beside narrow peaks and in dips. Those at the Fermi level are averaged over about 0.1 eV, so beside a steep edge they take in its tail.", "The rest of the states lies in shells that aren't named, such as most elements' outer s, or in no orbital, as between the atoms. Most metals' empty p shells aren't projected on, so their neighbours' counts and shares take in part of that weight."], "structure": {"cell": {"a": 8.235, "c": 5.672}, "sites": [["Zr", "4d", "1/3", "2/3", 0], ["Zr", "6g", 0.2756, 0, 0.25], ["Ga", "2b", 0, 0, 0], ["Si", "6g", 0.6147, 0, 0.25]], "relaxed_in": "r²SCAN", "starting_structure": "a guess, made by putting other elements into another crystal's structure, and relaxing or resizing it with learned potentials"}, "values": {"filled_shells": {"Zr 4d": {"electrons_per_atom": 3.2, "centre_eV": -1.82, "lower_mark_eV": -5.6, "upper_mark_eV": -0.3}, "Ga 4s": {"electrons_per_atom": 1.1, "centre_eV": -6.62, "lower_mark_eV": -8.8, "upper_mark_eV": -3.5}, "Ga 4p": {"electrons_per_atom": 2.1, "centre_eV": -2.82, "lower_mark_eV": -7.4, "upper_mark_eV": -0.5}, "Si 3p": {"electrons_per_atom": 3.0, "centre_eV": -2.54, "lower_mark_eV": -4.3, "upper_mark_eV": -1.0}}, "states_at_the_fermi_level_per_eV_per_atom": 0.6, "mean_states_per_eV_per_atom_in_ranges_from_the_fermi_level": {"−1.5 to 0 eV": 0.73, "−0.3 to 0 eV": 0.71, "0 to 0.3 eV": 0.44, "0 to 1.5 eV": 0.39}, "shares_at_the_fermi_level_percent": {"Zr 4d": 78, "Si 3p": 9, "Ga 4p": 7, "the rest": 6}, "states_at_the_fermi_level_per_eV_per_atom_of_its_element": {"Zr 4d": 0.84, "Ga 4s": 0.009, "Ga 4p": 0.37, "Si 3p": 0.16}}, "ground_state": {"method": "r²SCAN", "program": "our DFT code", "energy_above_hull_meV_per_atom": 108, "magnetic_order": "none"}, "notes_on_the_results": {"notes": ["Within 1.5 eV of the Fermi level the density of states, per eV and atom and averaged over about 0.1 eV, is highest (0.92) at −0.65 eV. It stays above half of that from −1.28 to +0.13 eV. Within 1.5 eV of the Fermi level it is lowest (0.33) at +0.85 eV."]}, "run_times": {"this_property": ["Our DFT code, r²SCAN single point with density of states (18 atoms, 150 k-points, 972-point k-mesh for the density of states): 62 s on 16 vCPUs (Intel Xeon)."]}}